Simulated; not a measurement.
{"material": "P2₁3 RhSi(110) on P4/nmm TmOI(001)", "family": "metals on semiconductors and insulators", "design": {"substrate": "TmOI", "film": "RhSi", "fit": 1}, "method": "One abrupt interface between two stoichiometric slabs in vacuum, at 0 K, with the film strained to the substrate. Indices are on the axes of each space group's standard setting. Each crystal was relaxed beforehand in r²SCAN+rVV10 in VASP. The learned potential PET-MAD ranked its faces and endings, and with D3 chose the arrangement, and but for magnetic metals and some other magnets set the film's thinning and inner displacements and each slab's far face, which DFT holds as they are. r²SCAN+rVV10 in our DFT code (PAW, 480 eV, dipole correction) relaxed up to 6 Å on each side of the interface, and the same atoms of each slab alone, for up to three pairs of endings. The values are those of the pair with the highest work of separation less the cost of its two cuts, which is the potential's less what the bare slabs gain in DFT. Band edges are those of the unstrained bulk crystals in HSE06, plus any spin–orbit shift from r²SCAN in VASP, lined up by the atoms' potentials in each slab's middle, and followed to the interface along any field there.", "check_against_measurements": {"summary": "The barriers were compared with published measurements on 249 pairs, whatever face was measured and with a pair's two barriers related by its measured gap, and were 0.45 eV off for electrons and 0.53 for holes (root mean square), with the largest misses on wide gaps. Their differences between two substrates under one metal beat predicting none, though for electrons only narrowly without the gaps of over 5 eV, but those between two metals on one substrate didn't: they were 0.44 eV off against 0.38, though 70% of those measured at 0.2 eV or more had the right sign. The works were compared with those of 62 pairs, mostly from liquid drops on ceramics or glass and then raised by 28% (the median by which the solid metals' calculated surface energies exceed their liquids' measured surface tensions), and were 0.76 J/m² too high on average, most of all on nitrides, SiC and diamond, and their differences were worse than predicting none (1.04 against 0.54 J/m²). The dipole is unchecked. Where two metals' barriers were calculated to differ by 0.65 eV or more, the measured difference was typically a third of that, so a ranking of metals is the calculation's, and may not hold in real contacts. The 25 electron barriers that were calculated at 0.6 eV or less, with 1.5 eV or more for holes, were 0.5 eV too low on average. About a fifth of the library was added after this comparison: most of its magnets, ordered alloys and semimetals, every crystal of over 24 atoms, and those with Pr, Nd or a noble gas. Eleven electron barriers with those metals, seven of them Cr's, were then 0.77 eV off, or 0.43 without Cr on BN, which was 2.2 eV too low. Three more were stopped unfinished.", "properties": {"electron barrier": {"bar": "missed, with an error in a change of substrate of 0.63 eV, against a bar of 0.40 and 1.31 for predicting no change", "least_change_taken_as_resolved": "0.65 eV"}, "hole barrier": {"bar": "missed, with an error in a change of substrate of 0.80 eV, against a bar of 0.40 and 1.71 for predicting no change", "least_change_taken_as_resolved": "0.8 eV"}}, "failed": {"a barrier's change between two metals on one substrate": "an error of 0.44 eV, against a bar of 0.40 and 0.38 for predicting no change", "work of separation": "an error in a change of 1.04 J/m², against a bar of 0.45 and 0.54 for predicting no change"}}, "known_limit": "Against measurements of liquid metals on crystals with a gap, this method's works of separation did worse than predicting no change. They are those of ideal, clean faces, and can be many times the measured ones, above all on diamond, SiC and nitrides. Where our DFT code holds a lanthanide's 4f shell in the core, it uses pslibrary's PAW files with an added f projector. That projector was set by agreement with VASP, so a repeat in VASP isn't wholly independent.", "warnings": ["The 4f electrons of Tm are held in the core, as for a trivalent atom, by pslibrary's PAW files with an added f projector that was set by agreement with VASP.", "Nothing tests how far the two crystals would react in time, or whether this interface could be grown. Other faces, endings or oxygen contents can give very different values."], "substrate": {"formula": "TmOI", "space_group": "P4/nmm", "lattice_lengths_A": [3.853, 3.853, 9.14], "face": "(001)", "cells_in_the_ending": 1, "outer_planes_before_relaxing": "I, Tm at 1.9 Å, O₂ at 3.0 Å", "on_the_relaxed_bare_face": "each element's outermost atom lies at a depth of 0.0 Å for I, 1.9 Å for Tm and 3.0 Å for O", "hse06_gap_eV": 4.01, "r2scan_rvv10_gap_without_spin_orbit_coupling_eV": 3.72, "spin_orbit_coupling_included": true, "bare_ionisation_energy_eV": 6.48, "bare_electron_affinity_eV": 2.47}, "film": {"formula": "RhSi", "space_group": "P2_13", "lattice_lengths_A": [4.678, 4.678, 4.678], "face": "(110)", "cells_in_the_ending": 1, "outer_planes_before_relaxing": "Si, RhSi at 0.6 Å, Rh at 1.2 Å, Rh at 1.6 Å", "on_the_relaxed_bare_face": "each element's outermost atom lies at a depth of 0.0 Å for Si and 0.6 Å for Rh", "note": "The lattice lengths are the unstrained crystal's, and the bare levels the strained film's.", "bare_work_function_eV": 5.06}, "fit": "3 cells of RhSi(110) on 6 of TmOI(001), with [1-11] along [100], in 89.1 Å² and 168 atoms; the film is strained by +0.9% and −4.9% in the plane and +2.1% along its normal", "values": {"electron_barrier_eV": 2.21, "hole_barrier_eV": 1.8, "work_of_separation_J_per_m2": 0.27, "shortest_distance_across_A": 3.65, "interface_dipole_eV": 0.37}, "standard_errors": {}, "definitions": {"electron_barrier_eV": "The substrate's conduction edge less the Fermi level.", "hole_barrier_eV": "The Fermi level less the substrate's valence edge.", "work_of_separation_J_per_m2": "The energy to part the interface into two relaxed slabs, with the film still strained.", "shortest_distance_across_A": "The shortest distance between an atom of the substrate and one of the film.", "interface_dipole_eV": "How far joining raises the film's levels against the substrate's, from where a common vacuum level puts them."}, "search": ["the learned potential PET-MAD, with D3's dispersion, relaxed 32 placings, and has a work of separation of 0.31 J/m² for this one", "TmOI ends, before relaxing and in one cell of its face, in I, Tm at 1.9 Å, O₂ at 3.0 Å", "RhSi ends, before relaxing and in one cell of its face, in Si, RhSi at 0.6 Å, Rh at 1.2 Å, Rh at 1.6 Å", "RhSi is chiral, and the search may have laid it in either hand", "the potential has no spin, and was given Y in place of Tm"], "other_endings": [], "bonding": "shortest distance across 3.65 Å (Si–I, the film's atom first); contacts within 1.17 times their covalent radii and 0.7 Å of both atoms' shortest: none", "structure": {"cell_A": [[7.705, 0.0, 0.0], [0.0, 11.558, 0.0], [0.0, 0.0, 44.8]], "symbols": "I Tm O O Tm I I Tm O O Tm I I Tm O O Tm I I Tm O O Tm I I Tm O O Tm I I Tm O O Tm I I Tm O O Tm I I Tm O O Tm I I Tm O O Tm I I Tm O O Tm I I Tm O O Tm I I Tm O O Tm I Si Rh Si Rh Rh Rh Si Si Si Rh Si Rh Rh Rh Si Si Si Rh Si Rh Rh Rh Si Si Si Rh Si Rh Rh Rh Si Si Si Rh Si Rh Rh Rh Si Si Si Rh Si Rh Rh Rh Si Si Si Rh Si Rh Rh Rh Si Si Si Rh Si Rh Rh Rh Si Si Si Rh Si Rh Rh Rh Si Si Si Rh Si Rh Rh Rh Si Si Si Rh Si Rh Rh Rh Si Si Si Rh Si Rh Rh Rh Si Si", "substrate_atoms": 72, "positions_from_the_learned_potential_A": [[1.93, 11.56, 6.87], [0.0, 1.92, 8.8], [0.0, 11.56, 9.91], [1.93, 1.92, 9.91], [1.93, 0.0, 11.02], [0.0, 1.93, 12.91], [1.93, 0.0, 16.15], [7.7, 1.93, 18.06], [7.7, 0.0, 19.18], [1.92, 1.93, 19.18], [1.92, 11.56, 20.28], [7.67, 1.93, 22.26], [1.93, 3.85, 6.87], [0.0, 5.78, 8.8], [0.0, 3.85, 9.91], [1.93, 5.78, 9.91], [1.93, 3.85, 11.02], [0.0, 5.78, 12.91], [1.93, 3.85, 16.15], [7.7, 5.78, 18.06], [7.7, 3.85, 19.18], [1.93, 5.78, 19.17], [1.93, 3.86, 20.28], [0.05, 5.79, 22.19], [1.93, 7.7, 6.87], [0.0, 9.63, 8.8], [0.0, 7.7, 9.91], [1.93, 9.63, 9.91], [1.93, 7.71, 11.02], [0.0, 9.63, 12.91], [1.93, 7.71, 16.15], [7.7, 9.63, 18.06], [7.71, 7.71, 19.17], [1.92, 9.63, 19.18], [1.93, 7.71, 20.28], [7.7, 9.63, 22.19], [5.78, 11.56, 6.87], [3.85, 1.92, 8.8], [3.85, 11.56, 9.91], [5.78, 1.92, 9.91], [5.78, 0.0, 11.02], [3.85, 1.93, 12.91], [5.78, 0.0, 16.15], [3.85, 1.93, 18.06], [3.85, 11.56, 19.18], [5.78, 1.93, 19.18], [5.78, 0.0, 20.28], [3.81, 1.9, 22.18], [5.78, 3.85, 6.87], [3.85, 5.78, 8.8], [3.85, 3.85, 9.91], [5.78, 5.78, 9.91], [5.78, 3.85, 11.02], [3.85, 5.78, 12.91], [5.78, 3.85, 16.15], [3.85, 5.78, 18.06], [3.85, 3.85, 19.18], [5.78, 5.78, 19.18], [5.78, 3.86, 20.28], [3.88, 5.78, 22.22], [5.78, 7.7, 6.87], [3.85, 9.63, 8.8], [3.85, 7.7, 9.91], [5.78, 9.63, 9.91], [5.78, 7.71, 11.02], [3.85, 9.63, 12.91], [5.78, 7.71, 16.15], [3.85, 9.63, 18.06], [3.85, 7.71, 19.18], [5.78, 9.63, 19.18], [5.78, 7.71, 20.28], [3.85, 9.62, 22.24], [1.37, 2.66, 37.93], [4.72, 8.8, 37.39], [3.92, 11.08, 37.34], [4.75, 1.74, 36.71], [2.16, 0.86, 36.48], [5.76, 10.84, 35.66], [3.03, 3.15, 35.94], [3.94, 9.27, 35.13], [3.92, 0.68, 34.71], [2.15, 10.69, 34.09], [1.37, 1.48, 34.12], [2.16, 3.77, 33.41], [4.72, 10.52, 33.04], [3.15, 1.26, 32.42], [5.56, 1.26, 32.42], [1.37, 11.23, 31.79], [1.38, 2.6, 31.34], [4.74, 8.75, 30.74], [3.95, 11.14, 30.77], [4.74, 1.83, 30.13], [2.17, 0.88, 29.74], [5.73, 10.89, 29.08], [2.98, 3.18, 29.1], [3.95, 9.28, 28.42], [3.93, 0.67, 27.99], [2.12, 10.68, 27.48], [1.34, 1.54, 27.3], [2.15, 3.76, 26.69], [4.65, 10.48, 26.44], [3.22, 1.3, 25.76], [5.56, 1.18, 25.79], [1.46, 11.25, 25.25], [3.94, 6.51, 37.93], [7.29, 1.1, 37.39], [6.48, 3.38, 37.34], [7.32, 5.59, 36.71], [4.73, 4.72, 36.48], [0.63, 3.14, 35.66], [5.6, 7.0, 35.94], [6.51, 1.57, 35.13], [6.49, 4.53, 34.71], [4.72, 2.99, 34.09], [3.94, 5.34, 34.12], [4.73, 7.62, 33.41], [7.29, 2.82, 33.04], [5.72, 5.11, 32.42], [0.43, 5.12, 32.42], [3.94, 3.52, 31.79], [3.95, 6.46, 31.34], [7.31, 1.04, 30.74], [6.51, 3.44, 30.77], [7.31, 5.69, 30.12], [4.74, 4.74, 29.74], [0.6, 3.18, 29.08], [5.54, 7.03, 29.1], [6.52, 1.57, 28.43], [6.5, 4.52, 28.01], [4.69, 2.98, 27.5], [3.9, 5.4, 27.31], [4.71, 7.61, 26.69], [7.22, 2.77, 26.44], [5.78, 5.14, 25.8], [0.42, 5.04, 25.78], [4.04, 3.56, 25.28], [6.5, 10.36, 37.93], [2.16, 4.95, 37.39], [1.35, 7.23, 37.34], [2.18, 9.44, 36.71], [7.3, 8.57, 36.48], [3.2, 6.99, 35.66], [0.46, 10.86, 35.94], [1.38, 5.42, 35.13], [1.35, 8.38, 34.71], [7.29, 6.84, 34.09], [6.51, 9.19, 34.12], [7.3, 11.47, 33.41], [2.15, 6.67, 33.04], [0.59, 8.96, 32.42], [3.0, 8.97, 32.42], [6.51, 7.38, 31.79], [6.51, 10.31, 31.34], [2.17, 4.9, 30.74], [1.38, 7.29, 30.77], [2.17, 9.54, 30.12], [7.31, 8.59, 29.74], [3.16, 7.04, 29.08], [0.41, 10.88, 29.09], [1.38, 5.43, 28.42], [1.36, 8.38, 27.99], [7.25, 6.84, 27.49], [6.48, 9.25, 27.3], [7.29, 11.46, 26.7], [2.08, 6.63, 26.44], [0.64, 8.99, 25.76], [2.99, 8.89, 25.76], [6.58, 7.37, 25.25]], "relaxed_positions_A": [[1.93, 11.56, 6.87], [0.0, 1.92, 8.8], [0.0, 11.56, 9.91], [1.93, 1.92, 9.91], [1.93, 0.0, 11.02], [0.0, 1.93, 12.91], [1.93, 0.0, 16.15], [7.7, 1.93, 18.04], [7.7, 0.0, 19.1], [1.92, 1.93, 19.1], [1.92, 11.56, 20.15], [7.69, 1.93, 22.08], [1.93, 3.85, 6.87], [0.0, 5.78, 8.8], [0.0, 3.85, 9.91], [1.93, 5.78, 9.91], [1.93, 3.85, 11.02], [0.0, 5.78, 12.91], [1.93, 3.85, 16.15], [7.71, 5.78, 18.04], [7.71, 3.85, 19.1], [1.93, 5.78, 19.09], [1.93, 3.85, 20.15], [0.04, 5.78, 22.02], [1.93, 7.7, 6.87], [0.0, 9.63, 8.8], [0.0, 7.7, 9.91], [1.93, 9.63, 9.91], [1.93, 7.71, 11.02], [0.0, 9.63, 12.91], [1.93, 7.71, 16.15], [7.71, 9.63, 18.04], [7.71, 7.7, 19.09], [1.93, 9.63, 19.1], [1.93, 7.7, 20.15], [7.69, 9.63, 22.02], [5.78, 11.56, 6.87], [3.85, 1.92, 8.8], [3.85, 11.56, 9.91], [5.78, 1.92, 9.91], [5.78, 0.0, 11.02], [3.85, 1.93, 12.91], [5.78, 0.0, 16.15], [3.85, 1.93, 18.04], [3.85, 11.56, 19.1], [5.78, 1.93, 19.1], [5.78, -0.0, 20.15], [3.84, 1.91, 22.0], [5.78, 3.85, 6.87], [3.85, 5.78, 8.8], [3.85, 3.85, 9.91], [5.78, 5.78, 9.91], [5.78, 3.85, 11.02], [3.85, 5.78, 12.91], [5.78, 3.85, 16.15], [3.86, 5.78, 18.04], [3.85, 3.85, 19.1], [5.78, 5.78, 19.1], [5.78, 3.85, 20.15], [3.87, 5.79, 22.06], [5.78, 7.7, 6.87], [3.85, 9.63, 8.8], [3.85, 7.7, 9.91], [5.78, 9.63, 9.91], [5.78, 7.71, 11.02], [3.85, 9.63, 12.91], [5.78, 7.71, 16.15], [3.85, 9.63, 18.04], [3.85, 7.71, 19.1], [5.78, 9.63, 19.09], [5.78, 7.71, 20.15], [3.85, 9.63, 22.06], [1.36, 2.67, 37.99], [4.72, 8.81, 37.46], [3.91, 11.09, 37.41], [4.74, 1.74, 36.78], [2.15, 0.87, 36.55], [5.76, 10.85, 35.73], [3.03, 3.16, 36.01], [3.94, 9.28, 35.19], [3.92, 0.68, 34.78], [2.15, 10.7, 34.16], [1.36, 1.49, 34.18], [2.15, 3.78, 33.48], [4.72, 10.53, 33.11], [3.15, 1.27, 32.49], [5.56, 1.27, 32.49], [1.37, 11.24, 31.86], [1.37, 2.61, 31.41], [4.73, 8.76, 30.81], [3.94, 11.15, 30.84], [4.73, 1.83, 30.18], [2.16, 0.89, 29.78], [5.73, 10.9, 29.13], [2.97, 3.17, 29.15], [3.95, 9.29, 28.48], [3.94, 0.67, 28.03], [2.12, 10.7, 27.52], [1.34, 1.56, 27.35], [2.15, 3.75, 26.72], [4.63, 10.48, 26.49], [3.21, 1.27, 25.81], [5.56, 1.17, 25.79], [1.5, 11.2, 25.24], [3.93, 6.52, 37.99], [7.29, 1.11, 37.46], [6.48, 3.39, 37.41], [7.31, 5.6, 36.78], [4.72, 4.72, 36.55], [0.62, 3.15, 35.73], [5.6, 7.01, 36.01], [6.51, 1.58, 35.19], [6.49, 4.54, 34.78], [4.72, 3.0, 34.16], [3.93, 5.35, 34.18], [4.72, 7.63, 33.48], [7.29, 2.82, 33.11], [5.72, 5.12, 32.49], [0.42, 5.12, 32.49], [3.93, 3.53, 31.86], [3.94, 6.47, 31.41], [7.3, 1.05, 30.81], [6.51, 3.44, 30.84], [7.3, 5.69, 30.18], [4.72, 4.75, 29.78], [0.6, 3.2, 29.13], [5.54, 7.03, 29.14], [6.52, 1.58, 28.48], [6.5, 4.53, 28.04], [4.68, 3.0, 27.53], [3.91, 5.41, 27.36], [4.71, 7.61, 26.73], [7.2, 2.77, 26.49], [5.76, 5.13, 25.81], [0.41, 5.03, 25.8], [4.06, 3.51, 25.28], [6.5, 10.37, 37.99], [2.15, 4.96, 37.46], [1.34, 7.24, 37.41], [2.17, 9.45, 36.78], [7.29, 8.58, 36.55], [3.19, 7.0, 35.73], [0.46, 10.86, 36.01], [1.37, 5.43, 35.19], [1.35, 8.39, 34.78], [7.29, 6.85, 34.16], [6.5, 9.2, 34.18], [7.29, 11.48, 33.48], [2.15, 6.68, 33.11], [0.58, 8.97, 32.49], [2.99, 8.98, 32.49], [6.5, 7.38, 31.86], [6.51, 10.32, 31.41], [2.16, 4.91, 30.81], [1.37, 7.3, 30.84], [2.16, 9.54, 30.18], [7.29, 8.59, 29.77], [3.16, 7.05, 29.13], [0.41, 10.88, 29.14], [1.38, 5.43, 28.48], [1.36, 8.38, 28.03], [7.24, 6.84, 27.52], [6.48, 9.26, 27.35], [7.29, 11.46, 26.72], [2.06, 6.63, 26.5], [0.63, 8.98, 25.81], [2.98, 8.88, 25.78], [6.6, 7.36, 25.26]], "largest_force_eV_per_A": 0.032}, "notes_on_the_results": {"warnings": ["In the slab of TmOI, the elements' potentials have shifted from the bulk's by amounts that differ by 0.31 eV, and their mean places its edges."]}, "run_times": ["structure search with the learned potential PET-MAD and D3 (168 atoms): 276 s on 16 vCPUs (AMD EPYC).", "r²SCAN+rVV10 potentials and edges of a bulk crystal in our DFT code (6 atoms): 6 s on 16 vCPUs (AMD EPYC).", "HSE06 band edges of a bulk crystal in our DFT code (6 atoms): 29 s on 16 vCPUs (AMD EPYC).", "r²SCAN+rVV10 relaxation of a slab in our DFT code, 3 runs (72 to 168 atoms): 77 to 373 s each on 16 vCPUs (AMD EPYC, Intel Xeon).", "r²SCAN+rVV10 single point of a slab in our DFT code (168 atoms): 433 s on 60 vCPUs (AMD EPYC).", "r²SCAN+rVV10 single point of a slab in our DFT code, 2 runs (72 to 96 atoms): 59 to 91 s each on 16 vCPUs (AMD EPYC, Intel Xeon)."]}